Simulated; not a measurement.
{"series": "Adsorption of the compounds MF4 on bare CoSi₂(111), ending in a Si–Co–Si trilayer", "what_changes": "the central atom M", "about": "These values are gathered from the members' own records, and the series may have further members that aren't given here. A pair of members is compared in the methods that have both. The methods disagree on it if two put it in opposite orders, each by more than any stated margin, and it's otherwise too close to tell if one is within that margin. Signs are counted likewise. A percentage is null where the mean size is within the margin. Agreement between methods doesn't show that they're right.", "quantities": [{"quantity": "adsorption energy, in eV", "methods_and_checks": ["Plane-wave PAW DFT, with one adsorbate in a periodic slab's cell. A learned potential proposed the poses, r²SCAN+rVV10 relaxed the best, and the other functionals took its lowest structure, which they relaxed again on metals and left as it was elsewhere, so another form may be lower in them. Each value is for the lowest structure found in which the adsorbate stays whole, counted from the clean slab and the free adsorbate, and is negative for binding. A member that reacted in every start, or in effect in its lowest structure, is missing. Reactions weren't searched for and no barrier was calculated, so a member with no remark on a lower product may be only metastable too. Members can also differ in their cell, as each one's coverage shows, and unlike surfaces in their slab's thickness and in how fully they're ended."], "members": [{"member": "CF4", "note": "0.9 per nm²; no bond to the surface; its class is unchecked against measurements", "r²SCAN+rVV10": -0.18, "rev-vdW-DF2": -0.14, "vdW-DF2": -0.17}, {"member": "SiF4", "note": "0.9 per nm²; no bond to the surface; the search also met a lower product of a reaction, at -0.83 eV in r²SCAN+rVV10; its class is unchecked against measurements", "r²SCAN+rVV10": -0.25, "rev-vdW-DF2": -0.2, "vdW-DF2": -0.22}, {"member": "SF4", "note": "0.9 per nm²; no bond to the surface; the search also met a lower product of a reaction, at -7.48 eV in r²SCAN+rVV10; its class is unchecked against measurements", "r²SCAN+rVV10": -0.29, "rev-vdW-DF2": -0.25, "vdW-DF2": -0.28}, {"member": "TiF4", "note": "0.9 per nm²; Ti bonded to the surface's Co at 2.45 Å; its class is unchecked against measurements", "r²SCAN+rVV10": -1.05, "rev-vdW-DF2": -0.62, "vdW-DF2": -0.07}], "agreement": {"margin": 0.05, "all methods": {"on_each_member's_sign": {"agree": 4, "disagree": 0}, "on_each_pair's_order": {"agree": 1, "disagree": 3, "too_close_to_tell": 2}}, "rev-vdW-DF2 against r²SCAN+rVV10": {"on_each_member's_sign": {"agree": 4, "disagree": 0}, "on_each_pair's_order": {"agree": 5, "disagree": 0, "too_close_to_tell": 1}, "mean_difference": 0.14, "mean_absolute_difference_as_percent_of_the_mean_size": 31.6, "mean_absolute_difference_in_changes_between_members_as_percent_of_their_mean_size": 44.5}, "vdW-DF2 against r²SCAN+rVV10": {"on_each_member's_sign": {"agree": 4, "disagree": 0}, "on_each_pair's_order": {"agree": 1, "disagree": 3, "too_close_to_tell": 2}, "mean_difference": 0.257, "mean_absolute_difference_as_percent_of_the_mean_size": 58.2, "mean_absolute_difference_in_changes_between_members_as_percent_of_their_mean_size": 110.6}}}]}